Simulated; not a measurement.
{"film": "amorphous In–Ga–Zn oxide (In:Ga:Zn = 1:3:6)", "defect": "one added Cl", "method": "Plane-wave PAW DFT in our DFT code, at the one k-point (¼, ¼, ¼) and at the film's own fixed lattice. r²SCAN found the structures, with the middle of a smooth cutoff at 330 eV in the searches and then at 540 eV. HSE06, DD-PBE0 and HISS are single points at those structures, at 510 eV. DD-PBE0 has 1/ε∞ = 0.288 of exact exchange, by the film's calculated ε∞, and HISS is a double range-separated hybrid. An even number of electrons was relaxed without spin, and then tested for a lower magnetic state in r²SCAN, but not in the hybrids. \"HSE06, relaxed\" is no single point, but has each structure converged again in HSE06. At each charge DFT relaxed starting structures about the site. Where a first round of those gave a form of the wanted sort, with an even number of electrons, a learned potential proposed more. The lowest form of that sort was taken, which needn't be the lowest in the cell. Where hops were searched, it then settled, step by step, into any lower minimum that it reaches with its charge kept, either over less than 0.2 eV or, if that minimum is no hop away, by a way no higher than its lowest hop. The film wasn't annealed about it. Only the ion Cl⁻ was searched, between the film's atoms or in the place of an O that it pushes out. The first starts lay within about 3.5 Å of the chosen O, and were followed wherever they relaxed to. A hop moves the defect by over 1.5 Å, or changes which anions are bonded to each other. It keeps its charge all the way, and in r²SCAN has a barrier back of at least 0.15 eV. Ways on which the charge leaves for a band weren't aimed at, and don't count. A move of under 2.5 Å counts only if the ion both loses a metal and gains one. Changing places with an O was hardly searched. A hop may only cross the void that it's in, and leaving that can take several times as much, so the lowest doesn't show how mobile it is. A hop's barrier is r²SCAN's highest saddle over the start, with no zero-point energy or correction for images. Where it has several, those within 0.1 eV of that one were tested too, and some lower ones, as where its prefactor is large. Its rate adds the waiting time over any of them that lengthens the wait by a quarter or more in some method. An untested one may still be the slowest. A rate is along that one way, and counts no time in any minimum but the start. A hop's end may fall further. A single hop may be undone, so these aren't the activation energies of diffusion. Rates are from harmonic transition-state theory with quantum modes and no thermal expansion, times Skodje and Truhlar's tunnelling factor for a parabolic barrier. A prefactor is one saddle's rate divided by exp(−barrier/kT), so it includes the zero-point energy, which the barrier leaves out. Every method's rate has r²SCAN's prefactor, in which any other mode within 15 cm⁻¹ of zero counts as 15. A hop is a site's lowest of its sort in r²SCAN, even where the defect would sooner ionise. A site has no value where none of that sort was converged, and may have none where its search suggests a lower one, so those that have one needn't be typical. Nor has it one in a method in which the hop is shallow, with a filled level at its start or a counted saddle over the conduction edge or within 0.3 eV of it. Of a site's hops that end with the same sort of bonds among anions, only the lowest counts, and none does where a lower way was left unjoined. Two sites that lead to one form and hop count once. Each quantity is over the sites that have it in all the methods shown, if there are at least four, and a method that lacks over a fifth of its sites isn't shown. Any groups are by the metals about the defect's anion at the start.", "film's_making": "The film is modelled by 8 cubic, periodic and stoichiometric cells of 154 atoms, with no surface and no hydrogen of their own. A learned potential cooled each from a melt, at 10 K/ps from 1,900 to 700 K, at no pressure. r²SCAN relaxed the cells to zero pressure, though a cube keeps a shear stress of about 1 GPa, and aged them: it put a vacancy (neutral, and +2) or a proton at each O, or a hydride beside each metal atom, relaxed, undid that and relaxed again, and kept any form that was over 0.04 eV lower with no O–O or metal–metal bond. A wider search can still find lower ones. A sputtered or ALD film isn't made so, and its structure may differ.", "known_errors": {"hops": "At 14 sites of seven such defects in two compositions, r²SCAN's search was repeated with about twice the starts and paths. Two, of F and Cl in an O's place, found lower starts and hadn't ended. Of the others' 14 lowest barriers, eight stayed within 0.05 eV, and six fell, by 3 to 23%, so a lower hop is often missed. Converged again in cells four times as large, in r²SCAN at the lower cutoff, 13 barriers moved by 0.06 eV (root mean square; 4% of their mean), and one of them by about 20%. Another, which moves 26 atoms, didn't converge there. At the same structures, 94 r²SCAN barriers, none of them O₂'s, differed in VASP by 0.05 eV (root mean square; 4% of their mean), and the oxide ion's by 9%. Against the RPA at the same structures, 131 barriers of F, Cl, N₂ and the oxide ion differed by 8% in r²SCAN, 4% in HSE06, 5% in DD-PBE0 and 14% in HISS (root mean squares, over their mean of 1.3 eV). These defects' prefactors weren't tested, and nor was the harmonic approximation."}, "lab_check": {"hops": "We know of no measured barrier or rate that is surely this defect's, so these values are unchecked."}, "density_g/cm³": 5.44, "sites": "8 in 8 cells, each an O that was chosen at random, apart from its cell's others", "of_which_are_in_a_lower_form_of_their_cell,_to_which_the_defect_led,_and_needn't_be_typical": 1, "sites_at_which_a_hop_was_found,_by_charge": {"−1": 8}, "the barrier of the lowest hop found at charge −1 (Cl moves to another place), in eV": {"sites": 8, "mean": {"r²SCAN": 1.35, "HSE06": 1.36, "DD-PBE0": 1.37, "HISS": 1.41, "HSE06, relaxed": 1.36}, "standard_deviation": {"r²SCAN": 0.26, "HSE06": 0.28, "DD-PBE0": 0.28, "HISS": 0.29, "HSE06, relaxed": 0.28}, "least": {"r²SCAN": 0.93, "HSE06": 0.92, "DD-PBE0": 0.91, "HISS": 0.86, "HSE06, relaxed": 0.92}, "most": {"r²SCAN": 1.62, "HSE06": 1.62, "DD-PBE0": 1.64, "HISS": 1.75, "HSE06, relaxed": 1.61}}, "log10 of the rate per second of the lowest hop found at charge −1 (Cl moves to another place), at 100 °C": {"sites": 8, "mean": {"r²SCAN": -5.4, "HSE06": -5.4, "DD-PBE0": -5.6, "HISS": -6.2, "HSE06, relaxed": -5.4}, "standard_deviation": {"r²SCAN": 3.6, "HSE06": 3.8, "DD-PBE0": 3.7, "HISS": 3.7, "HSE06, relaxed": 3.8}}, "log10 of the rate per second of the lowest hop found at charge −1 (Cl moves to another place), at 250 °C": {"sites": 8, "mean": {"r²SCAN": -0.1, "HSE06": -0.2, "DD-PBE0": -0.3, "HISS": -0.7, "HSE06, relaxed": -0.2}, "standard_deviation": {"r²SCAN": 2.6, "HSE06": 2.8, "DD-PBE0": 2.7, "HISS": 2.7, "HSE06, relaxed": 2.8}}, "log10 of the rate per second of the lowest hop found at charge −1 (Cl moves to another place), at 400 °C": {"sites": 8, "mean": {"r²SCAN": 2.8, "HSE06": 2.7, "DD-PBE0": 2.7, "HISS": 2.3, "HSE06, relaxed": 2.7}, "standard_deviation": {"r²SCAN": 2.0, "HSE06": 2.2, "DD-PBE0": 2.1, "HISS": 2.1, "HSE06, relaxed": 2.2}}}